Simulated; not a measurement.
{"title": "Ordered monolayers of R–PO(OH)₂ (R = butyl) on bare Au(111)", "method": "Plane-wave PAW DFT in VASP 6.6.1, at 0 K with no vibrations. rev-vdW-DF2 relaxed the structures, and r²SCAN+rVV10, optB88-vdW and BEEF-vdW are single points on those. The three vdW-DFs use VASP's recommended PAW datasets at 500 eV, and r²SCAN+rVV10 harder ones at 600 eV. The single points have real-space projectors, a dipole correction and on a metal a finer mesh of k-points than the relaxations. Smearing is Gaussian, of 0.15 eV on a metal and otherwise 0.03, and energies are extrapolated to none. At each density, rigid molecules with extended chains were packed from random starts, the learned potential PET-MAD-S with D3 relaxed and varied the best of those, and DFT relaxed the lowest few. The free molecule is the lowest of up to four conformers, with its chain extended. A second search on the potential began from the lowest arrangements of the heads and their protons that it had found with ethyl tails.", "known_errors": "This kind of calculation missed our marks against measured monolayers, each of which was compared at its measured density, or else at the one with the lowest energy per molecule. For 33 layers the change of work function was off by 0.5 to 0.6 eV (69 to 87%, by the functional), mostly too negative, which is about as poor as guessing one value. Only 8 of those were measured from a clean face, and there rev-vdW-DF2 was off by 0.4 eV (56%). The tilts of 22 were off by 23° (109%), mostly too large. The thicknesses of 13 were off by 18%, and the densities of 18 by 19%, both mostly too small. The energies are unchecked. A second, harder search of 55 random layers found a packing over 0.1 eV lower for 3 of them, by up to 0.3 eV (16%). It moved their changes of work function, which depend strongly on the packing, by about 0.14 eV (12%) on average, and by up to 1.6 eV. Finer k-points moved 16 layers' energies by at most 0.02 eV (0.3% on average). The layer is a perfect crystal with at most three molecules in its cell, on a flat face. So small a cell can space the heads unevenly, which overstates a layer's crowding. A real layer has disordered chains, domains and pinholes, and may rebuild the face, as thiolates do on Cu, Ag and Au by binding adatoms. The search started from the stated form of the head, with acidic protons free to move, so another form may be lower. No barrier to forming the layer, or to its falling apart, was calculated. The energies leave out the entropy that a gas loses on binding, and any solvent, so they don't by themselves say which density forms. ", "face": {"name": "bare Au(111)", "made": "The slab was cut from the bulk crystal, with 4 atomic layers. The lowest 2 are held at the bulk's places. It keeps the lattice constants of r²SCAN+rVV10, and was relaxed again in each layer's own cell.", "caveat": "The slab lacks the real face's herringbone reconstruction."}, "molecule": {"formula": "C₄H₁₁O₃P", "smiles": "OP(=O)(O)CCCC", "R": "butyl"}, "equation": "R–PO(OH)₂ → RPO₃H* + ½ H₂", "notation": "* marks what is on the face, and a negative energy is downhill from the clean face and the gas. A tilt is from the face's normal, and the thickness runs from the clean face's highest atom to each molecule's highest, both other than H, and is averaged over the cell's molecules. The change of work function is that of the vacuum level over the face, against that under the slab.", "layers": [{"molecules_per_nm²": 4.58, "area_per_molecule_Å²": 21.8, "molecules_in_the_cell": 1, "k_points": "9×9", "energy_of_the_equation_per_molecule_eV": {"rev-vdW-DF2": -0.69, "r²SCAN+rVV10": -0.86, "optB88-vdW": -0.94, "BEEF-vdW": -0.18}, "energy_per_area_in_rev-vdW-DF2_eV_per_nm²": -3.2, "change_of_work_function_eV": {"rev-vdW-DF2": -1.19, "r²SCAN+rVV10": -1.04, "optB88-vdW": -1.14, "BEEF-vdW": -0.94}, "work_function_of_the_clean_slab_eV": {"rev-vdW-DF2": 5.44, "r²SCAN+rVV10": 5.25, "optB88-vdW": 5.46, "BEEF-vdW": 5.34}, "tilt_of_each_tail_degrees": [42], "thickness_Å": 7.3, "gauche_bonds_within_the_cell's_tails": 0, "each_molecule's_bonds_to_the_face_Å": ["O–Au 2.21, O–Au 2.33"], "packings_relaxed_with_the_potential": 217, "DFT's_other_packings_above_it_eV_per_molecule": [0.03, 0.06]}, {"molecules_per_nm²": 3.92, "area_per_molecule_Å²": 25.5, "molecules_in_the_cell": 2, "k_points": "4×9", "energy_of_the_equation_per_molecule_eV": {"rev-vdW-DF2": -0.66, "r²SCAN+rVV10": -0.81, "optB88-vdW": -0.88, "BEEF-vdW": -0.18}, "energy_per_area_in_rev-vdW-DF2_eV_per_nm²": -2.6, "change_of_work_function_eV": {"rev-vdW-DF2": -1.08, "r²SCAN+rVV10": -0.92, "optB88-vdW": -1.04, "BEEF-vdW": -0.83}, "work_function_of_the_clean_slab_eV": {"rev-vdW-DF2": 5.49, "r²SCAN+rVV10": 5.3, "optB88-vdW": 5.51, "BEEF-vdW": 5.39}, "tilt_of_each_tail_degrees": [46, 62], "thickness_Å": 6.6, "gauche_bonds_within_the_cell's_tails": 0, "each_molecule's_bonds_to_the_face_Å": ["O–Au 2.27, O–Au 2.42", "O–Au 2.26, O–Au 2.27"], "packings_relaxed_with_the_potential": 236, "DFT's_other_packings_above_it_eV_per_molecule": [0.0, 0.08, 0.09]}, {"molecules_per_nm²": 3.43, "area_per_molecule_Å²": 29.1, "molecules_in_the_cell": 1, "k_points": "7×8", "energy_of_the_equation_per_molecule_eV": {"rev-vdW-DF2": -0.68, "r²SCAN+rVV10": -0.81, "optB88-vdW": -0.9, "BEEF-vdW": -0.23}, "energy_per_area_in_rev-vdW-DF2_eV_per_nm²": -2.3, "change_of_work_function_eV": {"rev-vdW-DF2": -0.8, "r²SCAN+rVV10": -0.67, "optB88-vdW": -0.77, "BEEF-vdW": -0.58}, "work_function_of_the_clean_slab_eV": {"rev-vdW-DF2": 5.46, "r²SCAN+rVV10": 5.26, "optB88-vdW": 5.47, "BEEF-vdW": 5.35}, "tilt_of_each_tail_degrees": [65], "thickness_Å": 6.0, "gauche_bonds_within_the_cell's_tails": 0, "each_molecule's_bonds_to_the_face_Å": ["O–Au 2.24, O–Au 2.33"], "packings_relaxed_with_the_potential": 215, "DFT's_other_packings_above_it_eV_per_molecule": [0.04, 0.3]}], "between_the_densities": {"molecules_per_nm²_with_the_lowest_energy_per_molecule": {"rev-vdW-DF2": 4.58, "r²SCAN+rVV10": 4.58, "optB88-vdW": 4.58, "BEEF-vdW": 3.43}, "one_density_is_within_0.05_eV_of_the_lowest_in_every_method": true, "energy_of_each_added_molecule_eV": {"from 3.43 to 3.92 per nm²": {"rev-vdW-DF2": -0.5, "r²SCAN+rVV10": -0.8, "optB88-vdW": -0.7, "BEEF-vdW": 0.2}, "from 3.92 to 4.58 per nm²": {"rev-vdW-DF2": -0.9, "r²SCAN+rVV10": -1.2, "optB88-vdW": -1.3, "BEEF-vdW": -0.2}}, "note": "An added molecule's energy is a small difference between two layers, which magnifies their errors several times."}, "structure_of_one_layer": {"molecules_per_nm²": 4.58, "cell_Å": [[-0.0, 5.022, 0.0], [-4.349, -2.511, 0.0], [0.0, 0.0, 36.0]], "atoms_Å": ["Au -2.90 1.67 1.00 held", "Au -1.45 0.84 3.37 held", "Au -0.01 0.01 5.75", "Au -2.92 1.69 8.10", "Au -1.45 -0.84 1.00 held", "Au 0.00 3.35 3.37 held", "Au -2.90 -0.01 5.76", "Au -1.46 -0.83 8.15", "Au 0.00 1.67 1.00 held", "Au -2.90 -1.67 3.37 held", "Au -1.44 2.53 5.77", "Au -0.00 1.70 8.11", "O -1.51 -0.64 10.48", "P -1.11 0.74 10.99", "O 0.07 1.43 10.30", "O -2.39 1.72 10.91", "C -0.67 0.60 12.74", "C -0.34 1.95 13.39", "C 0.25 1.80 14.79", "C 0.56 3.14 15.45", "H -2.14 2.69 10.83", "H 0.20 -0.07 12.76", "H -1.50 0.09 13.27", "H -1.25 2.57 13.43", "H 0.37 2.49 12.74", "H 1.17 1.18 14.74", "H -0.46 1.23 15.43", "H 1.00 3.01 16.46", "H 1.27 3.72 14.85", "H -0.35 3.75 15.56"]}, "run_times": ["rev-vdW-DF2 relaxation of a molecule in VASP, with the learned potential PET-MAD-S choosing the steps, 4 runs (19 atoms): 325 to 1,616 s each on 32 vCPUs (AMD EPYC).", "single points of a molecule in VASP, in rev-vdW-DF2, optB88-vdW, BEEF-vdW (19 atoms): 177 s on 32 vCPUs (Intel Xeon).", "single points of a molecule in VASP, in r²SCAN+rVV10 (19 atoms): 283 s on 32 vCPUs (AMD EPYC).", "rev-vdW-DF2 relaxation of a molecule in VASP, with the learned potential PET-MAD-S choosing the steps (2 atoms): 160 s on 8 vCPUs (AMD EPYC).", "single points of a molecule in VASP, in rev-vdW-DF2, optB88-vdW, BEEF-vdW (2 atoms): 206 s on 8 vCPUs (AMD EPYC).", "single points of a molecule in VASP, in r²SCAN+rVV10 (2 atoms): 183 s on 8 vCPUs (AMD EPYC).", "search over packings with the learned potential PET-MAD-S and D3, 12 runs (24 to 34 atoms): 103 to 282 s each on 16 vCPUs (AMD EPYC, Intel Xeon).", "rev-vdW-DF2 relaxation in VASP, with the learned potential PET-MAD-S choosing the steps, 13 runs (12 to 34 atoms): 270 to 1,121 s each on 16 vCPUs (AMD EPYC).", "single points in VASP, in rev-vdW-DF2, optB88-vdW, BEEF-vdW, 6 runs (12 to 34 atoms): 734 to 2,278 s each on 16 vCPUs (AMD EPYC).", "single points in VASP, in r²SCAN+rVV10, 6 runs (12 to 64 atoms): 898 to 5,104 s each on 32 vCPUs (AMD EPYC, Intel Xeon).", "single points in VASP, in rev-vdW-DF2, with spin, 2 runs (30 to 34 atoms): 532 to 620 s each on 16 vCPUs (AMD EPYC, Intel Xeon).", "search over packings with the learned potential PET-MAD-S and D3, 6 runs (52 to 64 atoms): 321 to 467 s each on 32 vCPUs (AMD EPYC, Intel Xeon).", "rev-vdW-DF2 relaxation in VASP, with the learned potential PET-MAD-S choosing the steps, 4 runs (64 atoms): 582 to 1,566 s each on 32 vCPUs (AMD EPYC).", "single points in VASP, in rev-vdW-DF2, optB88-vdW, BEEF-vdW, 2 runs (64 atoms): 1,560 to 1,938 s each on 32 vCPUs (AMD EPYC, Intel Xeon).", "single points in VASP, in rev-vdW-DF2, with spin (64 atoms): 536 s on 32 vCPUs (AMD EPYC)."]}